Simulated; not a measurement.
{"formula": "Y5Sn11", "space_group": "Immm", "property": "electric field gradients and quadrupole couplings", "method": {"name": "r²SCAN", "program": "dft", "known_error": "In our tests on 74 crystals, 83 quadrupole couplings of various elements lay typically 10% from the measured ones, and within 25% four times in five, though small ones can be far off."}, "notes": ["The gradients are for atoms at rest. Vzz is the tensor's principal value of largest size. A site's number counts its element's sites in the structure's order.", "Spin–orbit coupling is left out, which can move the gradients at and beside Sn. In our tests it moved some heavy elements' by next to nothing, and Bi's in Bi₂Se₃ by over half."], "caution": "Some of these results are doubtful; see the notes after them.", "values": {"sites": {"Y1": {"Vzz_1e21_V_per_m2": null}, "Y2": {"Vzz_1e21_V_per_m2": 1.09, "asymmetry": 0.83}, "Y3": {"Vzz_1e21_V_per_m2": -0.59, "asymmetry": 0.06}, "Sn1": {"Vzz_1e21_V_per_m2": 27.1, "asymmetry": 0.07, "Vzz_axis": "along c"}, "Sn2": {"Vzz_1e21_V_per_m2": 16.6, "asymmetry": 0.88, "Vzz_axis": "along c"}, "Sn3": {"Vzz_1e21_V_per_m2": -15.2, "asymmetry": 0.03, "Vzz_axis": "along c"}, "Sn4": {"Vzz_1e21_V_per_m2": -9.33, "asymmetry": 0.03, "Vzz_axis": "along c"}, "Sn5": {"Vzz_1e21_V_per_m2": 18.6, "asymmetry": 0.88, "Vzz_axis": "along c"}, "Sn6": {"Vzz_1e21_V_per_m2": -9.15, "asymmetry": 0.23, "Vzz_axis": "along c"}}}, "structure": {"cell": {"a": 4.359, "b": 4.421, "c": 43.426}, "sites": [["Y", "2a", 0, 0, 0], ["Y", "4i", 0, 0, 0.3843], ["Y", "4j", 0.5, 0, 0.3072], ["Sn", "2c", 0.5, 0.5, 0], ["Sn", "4i", 0, 0, 0.132], ["Sn", "4i", 0, 0, 0.2489], ["Sn", "4j", 0.5, 0, 0.0595], ["Sn", "4j", 0.5, 0, 0.1782], ["Sn", "4j", 0.5, 0, 0.4411]], "relaxed_in": "r²SCAN", "starting_structure": "a guess, made by putting other elements into another crystal's structure, and relaxing or resizing it with learned potentials"}, "ground_state": {"method": "r²SCAN", "program": "dft", "energy_above_hull_meV_per_atom": 10, "magnetic_order": "none"}, "notes_on_the_results": {"notes": ["In 10²¹ V/m², Vzz comes out as +0.49 (asymmetry 0.96) at Y1. That isn't given as a value, since it changes much with the k-points.", "By Löwdin's projections, Sn1's p orbital along the axis of Vzz holds 0.63 electrons, and the two across it 0.93 each on average; Sn2's p orbital along the axis of Vzz holds 0.82 electrons, and the two across it 1.02 each on average; Sn5's p orbital along the axis of Vzz holds 0.78 electrons, and the two across it 1.00 each on average. These counts move charge from anions to cations, so they compare only between sites with like neighbours, and to about 0.03 electron. In our tests such counts followed large changes of a gradient, but not always those of about 10%.", "At Y2 and Y3, a coarser mesh of k-points may change the gradient by up to a quarter, or by 0.04 × 10²¹ V/m² where it is small.", "Where the asymmetry is near 1, Vzz's sign and axis say little."]}, "run_times": {"this_property": ["r²SCAN single point with electric field gradients, 2 runs (16 atoms): 16 s (240 k-points) and 28 s (484 k-points) on 16 vCPUs (AMD EPYC).", "r²SCAN single point (16 atoms, 240 k-points): 25 s on 16 vCPUs (AMD EPYC).", "Together these used 18 vCPU-minutes."]}}